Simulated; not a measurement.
{"property": "cleavage with guests", "host": "HfO2", "host_structure": "baddeleyite", "plane": "(-1 1 1)", "guest": "H between sites", "coverage": "4.57 per nm², which is 2 in 1 of the plane's own cells", "series": ["The cleavage of baddeleyite HfO2 on (-1 1 1), with guests between sites, 2 in 1 cell", "The cleavage of baddeleyite HfO2 on (-1 1 1), with H between sites"], "definition": "The guests lie in an ordered sheet at the cut. The work of separation is the energy to part the crystal at a cut, per unit area, and so is the sum of the two new faces' energies. The rigid one moves the two sides apart with no atom relaxed, and the traction is its slope with the opening. The relaxed work's change for each guest is the guest's energy on the new face less that in the crystal, which is the segregation energy in Rice and Wang's theory of embrittlement. A negative one weakens the crystal. The number of guests is fixed, as in a fast fracture, and every cell is neutral. The relaxed work takes them from their lowest form in the crystal to their lowest on a face, and the rigid one parts the crystal as it has relaxed around them. The rigid values are those of one cut. The cut one layer further along, or one that leaves the guests on the other half, can be weaker. Other defects of the same atoms in the crystal, such as a guest on a host atom's site, with that atom pushed out, weren't searched, and may be lower. The z axis is the plane's normal, so a slab's upper face is (-1 1 1).", "method": "r²SCAN in VASP 6.6.1 (a patched build), on 48 sites that are 12.6 Å thick, in a cell of 6.71 × 7.28 Å at 64°, with about 12.5 Å of vacuum once they're apart. The learned potential PET-MAD ranked the plane's cuts, of which r²SCAN's lowest was taken, and searched the clean faces for a reconstruction in this cell. It then relaxed the guest from a grid over the faces and from just under them, with the second on either face or in a molecule, and from the crystal's empty spheres and bonds near the cut, in 915 relaxations. r²SCAN relaxed the lowest forms, and every value and structure here is DFT's. In the crystal the plane's lattice and the cell's lean were held, and its height relaxed on the coarser mesh, so the traction at no opening isn't quite zero. Moments were tried with the guest on a face. Proposed forms in which a layer peels off were left out, since in a metastable crystal they begin another phase. So were clean faces on which the search's heat or hard shakes had put an atom on another element's site, or sunk one metal below another, which takes diffusion. The slab's middle, with 12 of its atoms, was held as in the crystal. The rest was relaxed on 4 k-points, and the energy is on 13 k-points, with Gaussian smearing of 0.07 eV and, where its faces differ, a dipole correction. A relaxation had that only if the slab has a gap and its two vacuum levels differ by over 1 eV. The closed cell has the same points in the plane, and its cut was opened by lengthening its third vector, with fewer points along that as it opens. All values are from plane waves to 600 eV and the PAW datasets Hf_sv_GW, O_GW_new and H_GW. Stresses were corrected for the basis's Pulay stress. Moments, parallel on each face, were tried on the atoms that lose bonds, in the rigid cut and in any low slab with a gap under 0.6 eV. A magnetic state is given if it's over 4 meV lower, so where moments are just setting in, a traction can be too high by a few per cent of the peak. PBEsol and r²SCAN+rVV10 repeated the key energies, and the traction at r²SCAN's peak, as single points on its structures, strained to their own lattices, but for r²SCAN+rVV10, which is on r²SCAN's. HSE06 repeated the relaxed work on the unstrained structures and 6 k-points, with r²SCAN's change to the finer mesh added. The other functionals had the starting moments of r²SCAN's magnetic states, and tried no others. Bader's charges are from critic2. Neighbours are listed out to 2.49 Å, or to 1.22 times the nearest one's distance if that is more, and gaps are those on the k-mesh. There is no spin–orbit coupling, zero-point motion or temperature.", "known_errors": "Values of this sort haven't been checked against measurements. In a few tests, a finer k-mesh, a thicker slab or single points in a second code, our DFT code, moved a guest's change in the relaxed work by about 0.01 eV, or under 1% of its cell's work. A harder search of 9 random cases moved none by over 0.01 eV. Those forms are included, but a face, or a guest on a site, may have a lower one too. The changes in the rigid work and the traction depend far more on the guest's form, and on how it lies to the cut: with N in AlN, two equally low forms give the first as 0.0 and −1.0 eV. ", "change_in_the_relaxed_work_eV_per_guest": {"r2SCAN": -0.93, "PBEsol": -0.81, "r2SCAN+rVV10": -0.91, "HSE06": -0.94}, "agreement_on_that_change": "The methods agree on the sign. They span 0.13 eV, or 14% of their mean size.", "change_in_the_relaxed_work_percent": {"r2SCAN": -26.6, "PBEsol": -25.0, "r2SCAN+rVV10": -22.0, "HSE06": -29.8}, "change_in_the_rigid_work_eV_per_guest": {"r2SCAN": -0.45, "PBEsol": -0.4, "r2SCAN+rVV10": -0.43}, "change_in_the_peak_traction_percent": {"r2SCAN": -10.7, "PBEsol": -10.3, "r2SCAN+rVV10": -10.1}, "agreement_on_the_traction's_change": "The methods agree on the sign. They span 0.6 percentage points, or 6% of their mean size.", "relaxed_work_of_separation_J_per_m2": {"with_guests": {"r2SCAN": 1.88, "PBEsol": 1.774, "r2SCAN+rVV10": 2.36, "HSE06": 1.616}, "clean": {"r2SCAN": 2.56, "PBEsol": 2.37, "r2SCAN+rVV10": 3.03, "HSE06": 2.3}}, "peak_traction_GPa": {"with_guests": {"r2SCAN": 25.5, "PBEsol": 24.6, "r2SCAN+rVV10": 27.2}, "clean": {"r2SCAN": 28.6, "PBEsol": 27.4, "r2SCAN+rVV10": 30.2}}, "cut": {"bonds_broken_in_the_cell": "2 Hf–O of 2.04 Å, 2 Hf–O of 2.16 Å, 2 Hf–O of 2.23 Å, 2 O–O of 2.53 Å", "outermost_atoms": "1 O on both faces", "gap_between_its_atomic_planes_ang": 0.67}, "perfect_crystal_r2SCAN": {"space_group": "P2_1/c (14)", "conventional_cell_to_which_the_indices_refer": {"a_ang": 5.109, "b_ang": 5.18, "c_ang": 5.281, "beta": 99.51}, "gap_eV": 4.55, "atoms": [{"element": "O", "neighbours_ang": "2 Hf at 2.047, 1 Hf at 2.136", "bader_charge_e": -1.3}, {"element": "O", "neighbours_ang": "1 Hf at 2.139, 1 Hf at 2.163, 2 Hf at 2.235, 1 O at 2.530, 1 O at 2.565", "bader_charge_e": -1.36}, {"element": "Hf", "neighbours_ang": "2 O at 2.047, 2 O at 2.137, 1 O at 2.163, 2 O at 2.235", "bader_charge_e": 2.66}]}, "guest_in_the_crystal_r2SCAN": {"guests": [{"distance_from_the_cut's_middle_ang": 0.07, "neighbours_ang": "1 H at 0.741, 1 O at 1.878, 1 O at 1.986, 1 Hf at 2.029, 1 O at 2.324, 1 O at 2.416", "bader_charge_e": -0.05}, {"distance_from_the_cut's_middle_ang": 0.57, "neighbours_ang": "1 H at 0.741, 1 O at 1.932, 1 O at 1.967, 1 Hf at 2.091, 1 O at 2.213, 1 O at 2.307", "bader_charge_e": 0.03}], "expansion_along_the_normal_ang": 0.06, "gap_eV": 4.57, "starts_on_the_coarser_mesh": [{"start": "one of the search's", "ended": "as the one given"}, {"start": "one of the search's", "energy_eV": 0.02, "guests": [{"distance_from_the_cut's_middle_ang": 0.41, "neighbours_ang": "1 H at 0.741, 1 O at 1.874, 1 O at 2.004, 1 Hf at 2.035, 1 O at 2.309, 1 O at 2.408"}, {"distance_from_the_cut's_middle_ang": 0.09, "neighbours_ang": "1 H at 0.741, 2 O at 1.946, 1 Hf at 2.090, 1 O at 2.217, 1 O at 2.301"}]}, {"start": "one of the search's", "energy_eV": 0.02, "guests": [{"distance_from_the_cut's_middle_ang": 0.41, "neighbours_ang": "1 H at 0.741, 1 O at 1.875, 1 O at 2.006, 1 Hf at 2.036, 1 O at 2.308, 1 O at 2.407"}, {"distance_from_the_cut's_middle_ang": 0.08, "neighbours_ang": "1 H at 0.741, 1 O at 1.940, 1 O at 1.952, 1 Hf at 2.090, 1 O at 2.213, 1 O at 2.304"}]}, {"start": "a shake of the best", "energy_eV": 0.0}], "structure": {"cell_ang": [[6.713, 0.0, 0.0], [3.223, 6.522, 0.0], [-0.267, -3.412, 12.654]], "atoms_ang": ["O -1.371 -0.917 0.318", "O 1.395 0.027 0.692", "O -3.109 -3.102 0.899", "Hf -3.344 -0.921 1.229", "O -3.168 1.106 1.538", "Hf 1.618 2.010 1.498", "Hf -5.093 -3.809 1.676", "O -0.295 -2.955 1.799", "Hf -0.107 -0.921 1.909", "O -0.371 1.278 2.226", "O -4.840 -1.818 2.433", "O -2.040 -1.067 2.801", "O 1.783 1.676 3.505", "O 4.615 2.449 3.872", "O 0.119 -0.671 4.059", "Hf -0.131 1.525 4.380", "O 0.059 3.554 4.557", "Hf 4.840 4.449 4.651", "Hf -1.860 -1.403 4.807", "O 2.919 -0.506 4.896", "Hf 3.103 1.517 5.074", "O 2.858 3.712 5.394", "O -1.629 0.597 5.593", "O 1.169 1.374 5.966", "O 5.022 4.098 6.642", "O 7.832 4.861 7.021", "O 3.343 1.752 7.204", "Hf 3.094 3.944 7.534", "O 3.283 5.972 7.711", "Hf 8.066 6.863 7.804", "Hf 1.363 1.016 7.962", "O 6.141 1.907 8.061", "Hf 6.329 3.932 8.214", "O 6.093 6.149 8.546", "O 1.601 3.009 8.751", "O 4.395 3.788 9.105", "O 8.261 6.508 9.820", "O 11.061 7.270 10.187", "O 6.552 4.179 10.298", "Hf 6.321 6.393 10.687", "O 6.523 8.410 10.831", "Hf 11.314 9.289 10.954", "Hf 4.612 3.443 11.109", "O 9.416 4.345 11.190", "Hf 9.570 6.368 11.404", "O 9.336 8.564 11.720", "O 4.872 5.422 11.935", "O 7.616 6.293 12.308", "H -2.334 -2.631 12.571", "H -2.552 -2.132 12.068"]}}, "guest_on_a_face_r2SCAN": {"guests": [{"face": "upper", "height_over_the_host's_outermost_atom_ang": 1.34, "neighbours_ang": "1 H at 0.752", "bader_charge_e": -0.02}, {"face": "upper", "height_over_the_host's_outermost_atom_ang": 1.23, "neighbours_ang": "1 H at 0.752", "bader_charge_e": 0.03}], "slab_gap_eV": 4.32, "ionisation_energy_of_the_highest_filled_level_which_may_be_a_surface_state_eV": {"upper_face": 6.45, "lower_face": 6.83}, "starts_on_the_coarser_mesh": [{"start": "one of the search's", "energy_eV": 2.94, "guests": [{"face": "upper", "height_over_the_host's_outermost_atom_ang": 0.66, "neighbours_ang": "1 O at 0.963"}, {"face": "lower", "height_over_the_host's_outermost_atom_ang": 0.66, "neighbours_ang": "1 O at 0.963"}]}, {"start": "one of the search's", "energy_eV": 2.96, "guests": [{"face": "upper", "height_over_the_host's_outermost_atom_ang": 0.65, "neighbours_ang": "1 O at 0.963"}, {"face": "lower", "height_over_the_host's_outermost_atom_ang": 0.76, "neighbours_ang": "1 O at 0.958"}]}, {"start": "one of the search's", "energy_eV": 2.99, "guests": [{"face": "upper", "height_over_the_host's_outermost_atom_ang": 0.81, "neighbours_ang": "1 O at 0.958"}, {"face": "lower", "height_over_the_host's_outermost_atom_ang": 0.75, "neighbours_ang": "1 O at 0.959"}]}, {"start": "one of the search's", "ended": "as the one given"}, {"start": "a trial of moments", "energy_eV": 2.55, "guests": [{"face": "upper", "height_over_the_host's_outermost_atom_ang": 0.88, "neighbours_ang": "1 O at 0.957", "moment_muB": 0.0}, {"face": "lower", "height_over_the_host's_outermost_atom_ang": 0.88, "neighbours_ang": "1 O at 0.957", "moment_muB": 0.0}]}, {"start": "a shake of the best", "energy_eV": 0.0}], "structure": {"cell_ang": [[6.713, 0.0, 0.0], [3.223, 6.522, 0.0], [0.0, 0.0, 24.4]], "atoms_ang": ["O -1.539 -0.769 6.245", "O 1.426 0.082 6.692", "O -3.275 -3.096 6.796", "Hf -3.293 -0.866 7.135", "O -3.141 1.250 7.155", "Hf 1.580 2.027 7.404", "Hf -5.054 -3.788 7.695", "O -0.273 -2.907 7.414", "Hf -0.181 -0.850 7.675", "O -0.375 1.297 8.190", "O -4.894 -1.807 8.394", "O -2.107 -0.965 8.734", "O 1.825 1.738 9.367", "O 4.590 2.461 9.753", "O 0.080 -0.635 9.967", "Hf -0.127 1.538 10.301", "O 0.047 3.583 10.429", "Hf 4.815 4.512 10.519", "Hf -1.873 -1.368 10.719", "O 2.902 -0.480 10.839", "Hf 3.095 1.549 10.983", "O 2.851 3.744 11.296", "O -1.639 0.636 11.497", "O 1.157 1.432 11.871", "O 5.023 4.087 12.545", "O 7.819 4.883 12.920", "O 3.329 1.775 13.120", "Hf 3.085 3.970 13.434", "O 3.278 5.999 13.578", "Hf 8.053 6.887 13.697", "Hf 1.364 1.007 13.896", "O 6.132 1.936 13.989", "Hf 6.301 3.981 14.120", "O 6.102 6.155 14.449", "O 1.587 3.060 14.661", "O 4.354 3.788 15.055", "O 8.290 6.473 15.678", "O 11.078 7.323 16.015", "O 6.553 4.222 16.235", "Hf 6.364 6.371 16.736", "O 6.457 8.427 16.975", "Hf 11.241 9.307 16.714", "Hf 4.602 3.494 17.033", "O 9.321 4.270 17.270", "Hf 9.480 6.388 17.273", "O 9.473 8.604 17.615", "O 4.755 5.451 17.726", "O 7.724 6.309 18.171", "H 4.218 3.406 19.508", "H 4.435 2.694 19.397"]}}, "clean_slab_r2SCAN": {"slab_gap_eV": 4.34, "ionisation_energy_of_the_highest_filled_level_which_may_be_a_surface_state_eV": 6.83, "largest_move_from_the_crystal's_sites_ang": 0.3}, "rigid_opening_with_guests_r2SCAN": {"columns": ["opening_ang", "energy_J_per_m2", "traction_GPa", "gap_eV"], "rows": ["0 | 0.0 | 0.0 | 4.57", "0.25 | 0.362 | 23.3 | 4.4", "0.39 | 0.708 | 25.5 | 4.26", "0.45 | 0.861 | 25.4 | 4.21", "0.65 | 1.342 | 22.5 | 4.04", "0.9 | 1.837 | 17.2 | 3.88", "1.4 | 2.47 | 8.94 | 3.66", "2.2 | 2.899 | 2.98 | 3.21", "apart | 3.117 | – | 2.92"]}, "rigid_opening_clean_r2SCAN": {"columns": ["opening_ang", "energy_J_per_m2", "traction_GPa", "gap_eV"], "rows": ["0 | 0.0 | 0.02 | 4.57", "0.25 | 0.409 | 26.1 | 4.42", "0.39 | 0.797 | 28.6 | 4.31", "0.45 | 0.968 | 28.3 | 4.25", "0.65 | 1.505 | 25.0 | 4.09", "0.9 | 2.055 | 19.1 | 3.91", "1.4 | 2.752 | 9.7 | 3.62", "2.2 | 3.214 | 3.14 | 3.23", "apart | 3.444 | – | 3.0"]}, "run_times": ["r²SCAN relaxation of the crystal, in VASP (12 atoms): 410 s on 32 vCPUs (AMD EPYC).", "a search of cuts and their faces on the learned potential PET-MAD (48 atoms): 1,037 s on 16 vCPUs (AMD EPYC).", "r²SCAN relaxation of a slab, in VASP, 12 runs (48 to 50 atoms): 377 to 16,811 s each on 32 vCPUs (AMD EPYC, Intel Xeon).", "r²SCAN relaxation of a slab, from a shake, in VASP, 2 runs (48 to 50 atoms): 1,944 to 2,333 s each on 32 vCPUs (AMD EPYC, Intel Xeon).", "a search of faces in a wider cell on the learned potential PET-MAD (48 atoms): 303 s on 16 vCPUs (Intel Xeon).", "a search of a guest's sites on the learned potential PET-MAD (48 atoms): 1,018 s on 16 vCPUs (AMD EPYC).", "r²SCAN single point of the closed cell, in VASP, 5 runs (48 to 50 atoms): 168 to 761 s each on 32 vCPUs (AMD EPYC).", "r²SCAN single point of a slab, in VASP, 6 runs (48 to 50 atoms): 422 to 1,906 s each on 32 vCPUs (AMD EPYC, Intel Xeon).", "r²SCAN single point of a partly opened cut, in VASP, 14 runs (48 to 50 atoms): 390 to 1,092 s each on 32 vCPUs (AMD EPYC, Intel Xeon).", "PBEsol relaxation of the crystal, in VASP (12 atoms): 222 s on 32 vCPUs (AMD EPYC).", "PBEsol single point of the closed cell, in VASP, 2 runs (48 to 50 atoms): 463 to 565 s each on 32 vCPUs (AMD EPYC).", "PBEsol single point of a slab, in VASP, 4 runs (48 to 50 atoms): 529 to 1,046 s each on 32 vCPUs (AMD EPYC).", "PBEsol single point of a partly opened cut, in VASP, 2 runs (48 to 50 atoms): 478 to 718 s each on 32 vCPUs (AMD EPYC).", "r²SCAN+rVV10 single point of the closed cell, in VASP, 2 runs (48 to 50 atoms): 378 to 506 s each on 32 vCPUs (AMD EPYC).", "r²SCAN+rVV10 single point of a slab, in VASP, 4 runs (48 to 50 atoms): 512 to 2,121 s each on 32 vCPUs (AMD EPYC, Intel Xeon).", "r²SCAN+rVV10 single point of a partly opened cut, in VASP, 2 runs (48 to 50 atoms): 508 to 589 s each on 32 vCPUs (AMD EPYC).", "HSE06 single point of the closed cell, in VASP, 2 runs (48 to 50 atoms): 3,731 to 4,023 s each on 32 vCPUs (AMD EPYC).", "HSE06 single point of a slab, in VASP, 2 runs (48 to 50 atoms): 6,236 to 8,053 s each on 32 vCPUs (AMD EPYC).", "a search of a guest's sites in the crystal on the learned potential PET-MAD (48 atoms): 589 s on 16 vCPUs (Intel Xeon).", "r²SCAN relaxation of the crystal with its guest, in VASP, 3 runs (50 atoms): 1,052 to 2,302 s each on 32 vCPUs (AMD EPYC).", "r²SCAN relaxation of the crystal with its guest, from a shake, in VASP (50 atoms): 2,105 s on 32 vCPUs (AMD EPYC)."]}